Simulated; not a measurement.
{"material": "P2₁/m MoTe₂(001) on R-3 ZnSnF₆(01-12)", "family": "metals on semiconductors and insulators", "design": {"substrate": "ZnSnF6", "film": "MoTe2 P2_1/m", "fit": 1}, "method": "One abrupt interface between two stoichiometric slabs in vacuum, at 0 K, with the film strained to the substrate. Indices are on the axes of each space group's standard setting. Each crystal was relaxed beforehand in r²SCAN+rVV10 in VASP. The learned potential PET-MAD ranked its faces and endings, and with D3 chose the arrangement, and but for magnetic metals and some other magnets set the film's thinning and inner displacements and each slab's far face, which DFT holds as they are. r²SCAN+rVV10 in our DFT code (PAW, 480 eV, dipole correction) relaxed up to 6 Å on each side of the interface, and the same atoms of each slab alone, for up to three pairs of endings. The values are those of the pair with the highest work of separation less the cost of its two cuts, which is the potential's less what the bare slabs gain in DFT. Band edges are those of the unstrained bulk crystals in HSE06, plus any spin–orbit shift from r²SCAN in VASP, lined up by the atoms' potentials in each slab's middle, and followed to the interface along any field there.", "check_against_measurements": {"summary": "The barriers were compared with published measurements on 249 pairs, whatever face was measured and with a pair's two barriers related by its measured gap, and were 0.45 eV off for electrons and 0.53 for holes (root mean square), with the largest misses on wide gaps. Their differences between two substrates under one metal beat predicting none, though for electrons only narrowly without the gaps of over 5 eV, but those between two metals on one substrate didn't: they were 0.44 eV off against 0.38, though 70% of those measured at 0.2 eV or more had the right sign. The works were compared with those of 62 pairs, mostly from liquid drops on ceramics or glass and then raised by 28% (the median by which the solid metals' calculated surface energies exceed their liquids' measured surface tensions), and were 0.76 J/m² too high on average, most of all on nitrides, SiC and diamond, and their differences were worse than predicting none (1.04 against 0.54 J/m²). The dipole is unchecked. Where two metals' barriers were calculated to differ by 0.65 eV or more, the measured difference was typically a third of that, so a ranking of metals is the calculation's, and may not hold in real contacts. The 25 electron barriers that were calculated at 0.6 eV or less, with 1.5 eV or more for holes, were 0.5 eV too low on average. About a fifth of the library was added after this comparison: most of its magnets, ordered alloys and semimetals, every crystal of over 24 atoms, and those with Pr, Nd or a noble gas. Eleven electron barriers with those metals, seven of them Cr's, were then 0.77 eV off, or 0.43 without Cr on BN, which was 2.2 eV too low. Three more were stopped unfinished.", "properties": {"electron barrier": {"bar": "missed, with an error in a change of substrate of 0.63 eV, against a bar of 0.40 and 1.31 for predicting no change", "least_change_taken_as_resolved": "0.65 eV"}, "hole barrier": {"bar": "missed, with an error in a change of substrate of 0.80 eV, against a bar of 0.40 and 1.71 for predicting no change", "least_change_taken_as_resolved": "0.8 eV"}}, "failed": {"a barrier's change between two metals on one substrate": "an error of 0.44 eV, against a bar of 0.40 and 0.38 for predicting no change", "work of separation": "an error in a change of 1.04 J/m², against a bar of 0.45 and 0.54 for predicting no change"}}, "known_limit": "Against measurements of liquid metals on crystals with a gap, this method's works of separation did worse than predicting no change. They are those of ideal, clean faces, and can be many times the measured ones, above all on diamond, SiC and nitrides. Our DFT code often warns that a k-mesh, which is shifted off Γ, lacks the crystal's symmetry. For 107 bulk crystals with that warning, the HSE06 gaps were within 0.1 eV of VASP's. Its effect on the slabs is untested.", "warnings": ["Nothing tests how far the two crystals would react in time, or whether this interface could be grown. Other faces, endings or oxygen contents can give very different values."], "caution": "Some of these results are doubtful; see the notes after them.", "substrate": {"formula": "ZnSnF6", "space_group": "R-3", "lattice_lengths_A": [5.0, 5.0, 13.991], "face": "(01-12)", "cells_in_the_ending": 1, "outer_planes_before_relaxing": "F, F₂ at 1.3 Å, ZnSn at 1.8 Å, F₂ at 2.4 Å (the cut goes through a plane of F₂, and leaves it partly filled, with F)", "on_the_relaxed_bare_face": "each element's outermost atom lies at a depth of 0.0 Å for F, 1.7 Å for Sn and 2.0 Å for Zn", "hse06_gap_eV": 6.33, "r2scan_rvv10_gap_without_spin_orbit_coupling_eV": 4.55, "spin_orbit_coupling_included": true, "bare_ionisation_energy_eV": 11.96, "bare_electron_affinity_eV": 5.64}, "film": {"formula": "MoTe2", "space_group": "P2_1/m", "lattice_lengths_A": [6.331, 3.497, 14.167], "face": "(001)", "cells_in_the_ending": 1, "outer_planes_before_relaxing": "Te, Te at 0.6 Å, Mo₂ at 2.1 Å", "on_the_relaxed_bare_face": "each element's outermost atom lies at a depth of 0.0 Å for Te and 2.0 Å for Mo", "note": "The lattice lengths are the unstrained crystal's, and the bare levels the strained film's.", "bare_work_function_eV": 4.65}, "fit": "5 cells of MoTe₂(001) on 4 of ZnSnF₆(01-12), with [1-10] along [20-2-1], in 109.7 Å² and 220 atoms; the film is strained by +2.6% and −3.5% in the plane and +1.1% along its normal", "values": {"electron_barrier_eV": 0.18, "hole_barrier_eV": 6.14, "work_of_separation_J_per_m2": 0.2, "shortest_distance_across_A": 2.9, "interface_dipole_eV": -1.17}, "standard_errors": {"electron_barrier_eV": 0.2, "hole_barrier_eV": 0.2, "interface_dipole_eV": 0.2}, "definitions": {"electron_barrier_eV": "The substrate's conduction edge less the Fermi level.", "hole_barrier_eV": "The Fermi level less the substrate's valence edge.", "work_of_separation_J_per_m2": "The energy to part the interface into two relaxed slabs, with the film still strained.", "shortest_distance_across_A": "The shortest distance between an atom of the substrate and one of the film.", "interface_dipole_eV": "How far joining raises the film's levels against the substrate's, from where a common vacuum level puts them.", "standard_errors": "Rough allowances for tied endings, a field in a slab, charge in r²SCAN's bands or a semimetal's gap on the k-mesh. They aren't statistical, and leave out the method's own error."}, "search": ["the learned potential PET-MAD, with D3's dispersion, relaxed 32 placings of 2 pairs of endings, and has a work of separation of 0.35 J/m² for this one", "ZnSnF₆ ends, before relaxing and in one cell of its face, in F, F₂ at 1.3 Å, ZnSn at 1.8 Å, F₂ at 2.4 Å (the cut goes through a plane of F₂, and leaves it partly filled, with F)", "MoTe₂ ends, before relaxing and in one cell of its face, in Te, Te at 0.6 Å, Mo₂ at 2.1 Å"], "other_endings": ["in the same DFT with MoTe₂ ending in another arrangement of the same planes, which ranks 0.00 J/m² behind: electron barrier 0.18 eV, hole barrier 6.14 eV, dipole −1.19 eV and work of separation 0.20 J/m², with a bare work function of 4.63 eV for MoTe₂ and Te–F nearest across (its joined cell's furthest atom, of F, moved 0.44 Å; less sure, for charge in r²SCAN's own bands)", "another pair of endings ties with the first, in this ranking or in the potential's alone, so its values could have come first"], "bonding": "shortest distance across 2.90 Å (Te–F, the film's atom first); contacts within 1.17 times their covalent radii and 0.7 Å of both atoms' shortest: none", "structure": {"cell_A": [[5.0, 5.485, 0.0], [-10.0, 10.97, 0.0], [0.0, 0.0, 46.08]], "symbols": "F F F Zn Sn F F F F F F Zn Sn F F F F F F Zn Sn F F F F F F Zn Sn F F F F F F Zn Sn F F F F F F Zn Sn F F F F F F Zn Sn F F F F F F Zn Sn F F F F F F Zn Sn F F F F F F Zn Sn F F F F F F Zn Sn F F F F F F Zn Sn F F F F F F Zn Sn F F F F F F Zn Sn F F F F F F Zn Sn F F F F F F Zn Sn F F F F F F Zn Sn F F F F F F Zn Sn F F F F F F Zn Sn F F F F F F Zn Sn F F F Te Te Mo Mo Te Te Te Te Mo Mo Te Te Te Te Mo Mo Te Te Te Te Mo Mo Te Te Te Te Mo Mo Te Te Te Te Mo Mo Te Te Te Te Mo Mo Te Te Te Te Mo Mo Te Te Te Te Mo Mo Te Te Te Te Mo Mo Te Te", "substrate_atoms": 160, "positions_from_the_learned_potential_A": [[-1.79, 10.24, 7.12], [-3.51, 8.38, 8.37], [-4.15, 5.64, 8.43], [0.01, 7.29, 9.07], [-2.52, 10.06, 8.87], [-0.96, 8.94, 9.45], [-1.63, 6.27, 9.46], [-3.17, 9.86, 10.74], [-4.21, 7.1, 10.88], [-0.87, 10.68, 12.11], [-1.59, 7.91, 12.12], [-2.5, 9.62, 12.67], [-0.0, 6.87, 12.67], [-3.39, 5.86, 13.21], [-4.13, 8.57, 13.22], [-0.74, 6.65, 14.49], [-1.76, 9.38, 14.53], [-3.37, 7.46, 15.81], [-4.11, 10.17, 15.81], [-0.0, 6.41, 16.35], [-2.5, 9.15, 16.35], [-0.89, 8.14, 16.89], [-1.63, 10.85, 16.9], [-3.24, 8.93, 18.18], [-4.26, 6.17, 18.21], [-0.87, 9.74, 19.49], [-1.61, 6.97, 19.49], [-2.5, 8.69, 20.03], [0.0, 5.95, 20.01], [-3.44, 10.37, 20.63], [-4.1, 7.6, 20.64], [-0.78, 5.71, 21.83], [-1.79, 8.43, 21.99], [-3.36, 6.51, 23.38], [-4.04, 9.25, 23.35], [-0.04, 11.01, 23.61], [-2.42, 8.21, 23.84], [-0.81, 7.13, 24.32], [-1.49, 9.91, 24.38], [-3.05, 8.08, 25.66], [-6.79, 10.24, 7.12], [-3.51, 13.87, 8.37], [-4.15, 11.13, 8.43], [-4.99, 7.29, 9.07], [-7.52, 10.06, 8.87], [-5.96, 8.94, 9.45], [-1.63, 11.76, 9.46], [-8.17, 9.86, 10.74], [-4.21, 12.59, 10.88], [-5.87, 10.68, 12.11], [-6.59, 7.91, 12.12], [-7.5, 9.62, 12.67], [-5.0, 6.87, 12.67], [-3.39, 11.34, 13.21], [-4.13, 14.05, 13.22], [-5.74, 6.65, 14.49], [-6.76, 9.38, 14.53], [-3.37, 12.95, 15.81], [-9.11, 10.17, 15.81], [-5.0, 6.41, 16.35], [-7.5, 9.15, 16.35], [-5.89, 8.14, 16.89], [-6.63, 10.85, 16.9], [-3.24, 14.41, 18.18], [-4.26, 11.66, 18.21], [-5.87, 9.74, 19.49], [-1.61, 12.45, 19.49], [-7.51, 8.69, 20.02], [-5.0, 5.95, 20.0], [-8.42, 10.39, 20.6], [-4.11, 13.09, 20.63], [-0.79, 11.2, 21.83], [-6.73, 8.42, 21.93], [-3.32, 11.96, 23.26], [-4.03, 14.82, 23.08], [-5.0, 10.93, 23.54], [-7.5, 8.24, 23.73], [-5.93, 7.15, 24.37], [-6.5, 9.88, 24.33], [-3.42, 13.72, 25.43], [3.21, 4.76, 7.12], [1.49, 2.9, 8.37], [-9.15, 11.13, 8.43], [-4.99, 12.77, 9.07], [2.48, 4.57, 8.87], [-5.96, 14.43, 9.45], [-6.63, 11.76, 9.46], [1.83, 4.37, 10.74], [0.79, 1.62, 10.88], [4.13, 5.19, 12.11], [-6.59, 13.39, 12.12], [2.5, 4.13, 12.67], [-5.0, 12.36, 12.67], [-8.39, 11.34, 13.21], [0.87, 3.08, 13.22], [-5.74, 12.13, 14.49], [3.24, 3.89, 14.53], [1.63, 1.98, 15.81], [0.89, 4.69, 15.81], [-5.0, 11.9, 16.35], [2.5, 3.67, 16.35], [-5.89, 13.62, 16.89], [3.37, 5.36, 16.9], [1.76, 3.44, 18.18], [-9.26, 11.66, 18.21], [-5.87, 15.23, 19.49], [-6.61, 12.45, 19.49], [2.5, 3.2, 20.02], [-5.0, 11.43, 20.0], [1.56, 4.89, 20.63], [0.89, 2.13, 20.63], [-5.81, 11.2, 21.8], [-6.77, 13.96, 21.96], [-8.31, 12.0, 23.3], [1.02, 3.81, 23.46], [-9.98, 10.99, 23.57], [-7.35, 13.68, 23.82], [-5.73, 12.6, 24.25], [3.61, 4.37, 24.39], [2.09, 2.4, 25.63], [-1.79, 4.76, 7.12], [1.49, 8.38, 8.37], [0.85, 5.64, 8.43], [0.01, 1.8, 9.07], [-2.52, 4.57, 8.87], [-0.96, 3.46, 9.45], [3.37, 6.27, 9.46], [-3.17, 4.37, 10.74], [0.79, 7.1, 10.88], [-0.87, 5.19, 12.11], [-1.59, 2.42, 12.12], [-2.5, 4.13, 12.67], [-0.0, 1.39, 12.67], [1.61, 5.86, 13.21], [0.87, 8.57, 13.22], [-0.74, 1.16, 14.49], [-1.76, 3.89, 14.53], [1.63, 7.46, 15.81], [-4.11, 4.69, 15.81], [-0.0, 0.93, 16.35], [-2.5, 3.67, 16.35], [-0.89, 2.65, 16.89], [-1.63, 5.36, 16.9], [1.76, 8.93, 18.18], [0.74, 6.17, 18.21], [-0.87, 4.26, 19.49], [3.39, 6.97, 19.49], [-2.5, 3.2, 20.04], [0.0, 0.46, 20.0], [-3.43, 4.89, 20.63], [0.89, 7.6, 20.63], [4.2, 5.75, 21.82], [-1.8, 2.98, 22.02], [1.67, 6.51, 23.32], [0.98, 9.33, 23.43], [0.0, 5.48, 23.6], [-2.43, 2.72, 23.87], [-0.8, 1.65, 24.33], [-1.44, 4.39, 24.43], [1.91, 7.96, 25.66], [-4.88, 8.55, 38.96], [-3.36, 14.6, 38.39], [-6.03, 10.0, 37.0], [-4.37, 12.47, 36.81], [-7.05, 7.88, 35.45], [-4.53, 10.63, 34.85], [-6.99, 9.72, 31.99], [-3.48, 9.14, 31.41], [-5.81, 8.24, 30.08], [-3.48, 14.56, 29.82], [-4.8, 10.34, 28.46], [-2.27, 13.08, 27.93], [-5.88, 11.84, 38.96], [0.64, 1.43, 38.39], [-7.03, 13.29, 37.0], [-5.37, 15.76, 36.81], [-8.05, 11.17, 35.45], [-5.53, 13.93, 34.85], [-7.97, 12.99, 31.95], [-4.49, 12.43, 31.37], [-6.83, 11.53, 29.99], [0.52, 1.36, 29.8], [-5.83, 13.64, 28.4], [-8.34, 10.89, 27.82], [3.12, 4.17, 38.96], [-0.36, 4.72, 38.39], [1.97, 5.62, 37.0], [-1.37, 2.6, 36.81], [0.95, 3.49, 35.45], [3.47, 6.25, 34.85], [1.05, 5.3, 31.98], [-5.49, 15.72, 31.36], [2.17, 3.85, 29.98], [-0.5, 4.71, 29.86], [3.15, 5.97, 28.4], [0.57, 3.24, 27.88], [2.12, 7.46, 38.96], [-1.36, 8.01, 38.39], [0.97, 8.91, 37.0], [-2.37, 5.89, 36.81], [-0.05, 6.78, 35.45], [-2.53, 4.05, 34.85], [0.04, 8.57, 32.02], [-1.48, 2.55, 31.36], [1.18, 7.13, 30.02], [-1.47, 7.97, 29.86], [-2.83, 3.82, 28.49], [-0.35, 6.52, 27.86], [-3.88, 5.26, 38.96], [-2.36, 11.3, 38.39], [-5.03, 6.71, 37.0], [-3.37, 9.18, 36.81], [-1.05, 10.07, 35.45], [-3.53, 7.34, 34.85], [-0.98, 11.89, 32.04], [-2.48, 5.85, 31.41], [0.18, 10.43, 30.09], [-2.47, 11.24, 29.88], [-3.82, 7.06, 28.52], [-1.3, 9.81, 27.91]], "relaxed_positions_A": [[-1.79, 10.24, 7.12], [-3.51, 8.38, 8.37], [-4.15, 5.64, 8.43], [0.01, 7.29, 9.07], [-2.52, 10.06, 8.87], [-0.96, 8.94, 9.45], [-1.63, 6.27, 9.46], [-3.17, 9.86, 10.74], [-4.21, 7.1, 10.88], [-0.87, 10.68, 12.11], [-1.59, 7.91, 12.12], [-2.5, 9.62, 12.67], [0.0, 6.87, 12.67], [-3.39, 5.86, 13.21], [-4.13, 8.57, 13.22], [-0.74, 6.65, 14.49], [-1.76, 9.38, 14.53], [-3.37, 7.46, 15.81], [-4.11, 10.17, 15.81], [0.0, 6.41, 16.35], [-2.5, 9.15, 16.35], [-0.89, 8.14, 16.89], [-1.63, 10.85, 16.9], [-3.24, 8.93, 18.18], [-4.26, 6.17, 18.21], [-0.87, 9.74, 19.49], [-1.61, 6.97, 19.49], [-2.49, 8.69, 20.07], [-0.0, 5.95, 20.02], [-3.42, 10.4, 20.59], [-4.12, 7.61, 20.6], [-0.77, 5.71, 21.82], [-1.8, 8.42, 21.98], [-3.37, 6.53, 23.31], [-4.03, 9.28, 23.27], [-0.04, 11.02, 23.64], [-2.44, 8.22, 23.85], [-0.82, 7.14, 24.29], [-1.49, 9.91, 24.33], [-3.15, 8.08, 25.61], [-6.79, 10.24, 7.12], [-3.51, 13.87, 8.37], [-4.15, 11.13, 8.43], [-4.99, 7.29, 9.07], [-7.52, 10.06, 8.87], [-5.96, 8.94, 9.45], [-1.63, 11.76, 9.46], [-8.17, 9.86, 10.74], [-4.21, 12.59, 10.88], [-5.87, 10.68, 12.11], [-6.59, 7.91, 12.12], [-7.5, 9.62, 12.67], [-5.0, 6.87, 12.67], [-3.39, 11.34, 13.21], [-4.13, 14.05, 13.22], [-5.74, 6.65, 14.49], [-6.76, 9.38, 14.53], [-3.37, 12.95, 15.81], [-9.11, 10.17, 15.81], [-5.0, 6.41, 16.35], [-7.5, 9.15, 16.35], [-5.89, 8.14, 16.89], [-6.63, 10.85, 16.9], [-3.24, 14.41, 18.18], [-4.26, 11.66, 18.21], [-5.87, 9.74, 19.49], [-1.61, 12.45, 19.49], [-7.5, 8.69, 20.05], [-5.0, 5.95, 20.02], [-8.4, 10.41, 20.56], [-4.12, 13.1, 20.6], [-0.77, 11.2, 21.82], [-6.76, 8.42, 21.93], [-3.33, 11.98, 23.23], [-4.01, 14.85, 23.02], [-4.99, 10.94, 23.59], [-7.52, 8.24, 23.75], [-5.94, 7.16, 24.33], [-6.5, 9.88, 24.3], [-3.5, 13.74, 25.39], [3.21, 4.76, 7.12], [1.49, 2.9, 8.37], [-9.15, 11.13, 8.43], [-4.99, 12.77, 9.07], [2.48, 4.57, 8.87], [-5.96, 14.43, 9.45], [-6.63, 11.76, 9.46], [1.83, 4.37, 10.74], [0.79, 1.62, 10.88], [4.13, 5.19, 12.11], [-6.59, 13.39, 12.12], [2.5, 4.13, 12.67], [-5.0, 12.36, 12.67], [-8.39, 11.34, 13.21], [0.87, 3.08, 13.22], [-5.74, 12.13, 14.49], [3.24, 3.89, 14.53], [1.63, 1.98, 15.81], [0.89, 4.69, 15.81], [-5.0, 11.9, 16.35], [2.5, 3.67, 16.35], [-5.89, 13.62, 16.89], [3.37, 5.36, 16.9], [1.76, 3.44, 18.18], [-9.26, 11.66, 18.21], [-5.87, 15.23, 19.49], [-6.61, 12.45, 19.49], [2.5, 3.2, 20.06], [-5.0, 11.43, 20.01], [1.58, 4.91, 20.59], [0.87, 2.14, 20.59], [-5.79, 11.19, 21.8], [-6.79, 13.94, 21.95], [-8.33, 12.01, 23.2], [1.02, 3.83, 23.39], [-9.98, 10.98, 23.59], [-7.39, 13.67, 23.82], [-5.76, 12.61, 24.21], [3.59, 4.36, 24.35], [1.98, 2.33, 25.58], [-1.79, 4.76, 7.12], [1.49, 8.38, 8.37], [0.85, 5.64, 8.43], [0.01, 1.8, 9.07], [-2.52, 4.57, 8.87], [-0.96, 3.46, 9.45], [3.37, 6.27, 9.46], [-3.17, 4.37, 10.74], [0.79, 7.1, 10.88], [-0.87, 5.19, 12.11], [-1.59, 2.42, 12.12], [-2.5, 4.13, 12.67], [0.0, 1.39, 12.67], [1.61, 5.86, 13.21], [0.87, 8.57, 13.22], [-0.74, 1.16, 14.49], [-1.76, 3.89, 14.53], [1.63, 7.46, 15.81], [-4.11, 4.69, 15.81], [0.0, 0.93, 16.35], [-2.5, 3.67, 16.35], [-0.89, 2.65, 16.89], [-1.63, 5.36, 16.9], [1.76, 8.93, 18.18], [0.74, 6.17, 18.21], [-0.87, 4.26, 19.49], [3.39, 6.97, 19.49], [-2.49, 3.2, 20.07], [0.0, 0.46, 20.01], [-3.41, 4.91, 20.59], [0.87, 7.62, 20.6], [4.21, 5.74, 21.81], [-1.82, 2.97, 22.0], [1.65, 6.52, 23.25], [0.98, 9.35, 23.37], [0.0, 5.49, 23.63], [-2.45, 2.72, 23.87], [-0.82, 1.65, 24.28], [-1.45, 4.38, 24.38], [1.83, 7.94, 25.61], [-4.73, 8.6, 39.16], [-3.21, 14.64, 38.59], [-5.88, 10.05, 37.21], [-4.22, 12.51, 37.02], [-6.9, 7.92, 35.65], [-4.38, 10.68, 35.06], [-6.99, 9.71, 32.03], [-3.49, 9.1, 31.47], [-5.83, 8.22, 30.12], [-3.5, 14.57, 29.87], [-4.83, 10.39, 28.52], [-2.32, 13.08, 27.98], [-5.73, 11.89, 39.16], [0.79, 1.47, 38.59], [-6.88, 13.34, 37.21], [-5.22, 15.81, 37.02], [-7.9, 11.21, 35.65], [-5.38, 13.97, 35.06], [-7.98, 12.98, 32.0], [-4.52, 12.41, 31.42], [-6.84, 11.52, 30.05], [0.49, 1.41, 29.85], [-5.83, 13.7, 28.48], [-8.38, 10.9, 27.9], [3.27, 4.21, 39.16], [-0.21, 4.76, 38.59], [2.12, 5.66, 37.21], [-1.22, 2.64, 37.02], [1.1, 3.53, 35.65], [3.62, 6.29, 35.06], [1.05, 5.3, 32.04], [-5.5, 15.69, 31.4], [2.16, 3.85, 30.05], [-0.52, 4.71, 29.92], [3.14, 6.02, 28.48], [0.57, 3.27, 27.93], [2.27, 7.5, 39.16], [-1.21, 8.06, 38.59], [1.12, 8.95, 37.21], [-2.22, 5.93, 37.02], [0.1, 6.82, 35.65], [-2.38, 4.09, 35.06], [0.03, 8.57, 32.07], [-1.49, 2.52, 31.43], [1.17, 7.14, 30.08], [-1.5, 7.98, 29.91], [-2.85, 3.85, 28.55], [-0.38, 6.53, 27.95], [-3.73, 5.3, 39.16], [-2.21, 11.35, 38.59], [-4.88, 6.75, 37.21], [-3.22, 9.22, 37.02], [-0.9, 10.11, 35.65], [-3.38, 7.39, 35.06], [-0.99, 11.88, 32.09], [-2.49, 5.82, 31.48], [0.16, 10.42, 30.14], [-2.5, 11.26, 29.93], [-3.84, 7.1, 28.57], [-1.35, 9.82, 27.97]], "largest_force_eV_per_A": 0.086}, "notes_on_the_results": {"warnings": ["ZnSnF₆'s bare levels, and so the dipole, are those of its partly filled plane, and may be far from a real surface's. So may the line-up, where the crystals hardly bond.", "The Fermi level has reached r²SCAN's own conduction band, whose carriers hold it back, so the barriers are less sure. The edges are read just behind the relaxed atoms.", "MoTe₂ has few states at its Fermi level, which its faces, strain or doping can therefore move, and it's calculated without spin–orbit coupling."]}, "run_times": ["structure search with the learned potential PET-MAD and D3 (220 atoms): 588 s on 16 vCPUs (Intel Xeon).", "r²SCAN+rVV10 potentials and edges of a bulk crystal in our DFT code (8 atoms): 4 s on 16 vCPUs (AMD EPYC).", "HSE06 band edges of a bulk crystal in our DFT code (8 atoms): 13 s on 16 vCPUs (AMD EPYC).", "r²SCAN+rVV10 relaxation of a slab in our DFT code, 5 runs (60 to 220 atoms): 37 to 1,655 s each on 16 vCPUs (AMD EPYC, Intel Xeon).", "r²SCAN+rVV10 single point of a slab in our DFT code, 2 runs (220 atoms): 235 to 373 s each on 60 vCPUs (AMD EPYC, Intel Xeon).", "r²SCAN+rVV10 single point of a slab in our DFT code, 3 runs (60 to 160 atoms): 50 to 238 s each on 16 vCPUs (AMD EPYC)."]}